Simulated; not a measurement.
{"title": "Electromigration barriers: the divacancy in Mo", "crystal": {"formula": "Mo", "structure": "bcc", "space group": "Im-3m (229)", "r²SCAN conventional cell's edges in Å, and its angles": [3.151, 3.151, 3.151, 90.0, 90.0, 90.0]}, "method": "Plane-wave PAW DFT in our DFT code, in a periodic cell of 108 sites, at the perfect crystal's lattice at 0 K, with no spin–orbit coupling or zero-point energy. The learned potential PET-MAD proposed the starting structures, and gives none of the values. Structures and vibrations are r²SCAN's, without spin, with 0.25 eV of Gaussian smearing and k-points about 0.24 Å⁻¹ apart. Energies are single points on an interpolated mesh that is three times as fine, extrapolated from 0.15 eV of smearing to none, each with a search for lower electronic and magnetic states at 0.33 Å⁻¹. PBEsol and RPBE take those structures, scaled to their own volumes of the crystal. The smooth cutoff's middle is 450 eV in r²SCAN and 360 eV in the others. Each energy is corrected to zero pressure, by r²SCAN's stress and bulk modulus. The vibrations of form 2, form 3, the saddle of hop 1 and the saddle of hop 4 were run separately, in 28 minutes on an H100, and aren't among its listed runs.", "lab_check": "This method missed its lab check. The main method differed from the measured values of 12 energies of vacancies' formation and migration by 12% on average; 5 elements' activation energies of self-diffusion by 3% on average; 5 elements' diffusion coefficients at high temperatures by a factor of 6.9 on average (all too low); 7 tracers' activation energies in compounds by 27% on average (5 too high); and 4 tracers' diffusion coefficients in compounds by a factor of 110 on average (all too low). Those are in Al, Co, Cu, Mo, MoSi2, Ni2Si, Ni3Al, NiAl, TiAl and W, and we found no firm value for Ru, Rh or Ir. Only the compounds' tracers were outside our limits. Compounds were taken as exactly stoichiometric, though a slight excess of one element can move their energies by more than these misses.", "our_tests": "In r²SCAN, in five or six crystals of high symmetry, cells of over twice the size moved 24 single defects' formation energies by 2% on average (0.13 eV at most), and 10 vacancies' barriers by 2% (0.08 eV). One of those cells' 9 searches for an interstitial missed its lowest form, by 0.2 eV. Denser k-points moved such energies by under 1% on average, and prefactors by up to threefold. A second search, on another potential, repeated 20 of 20 defects' barriers, and VASP's single points differed on 13 by under 1% on average (0.04 eV at most). A search can still miss a lower form or route. ", "about": "As this defect travels it carries 2 Mo atoms the other way. A migration barrier is the highest saddle of the lowest route found on which the defect advances without end, over the lowest form that has the same atoms, which needn't lie on that route. How much it carries depends on its number too, so the activation energy adds its formation energy, with atoms taken from or given to the bulk. Rates are from classical harmonic transition-state theory, with the forms in equilibrium with each other, and are poor for barriers under about 0.15 eV. All methods use r²SCAN's vibrations of all the free atoms, in which any mode under 1.0 THz counts as that, but for a saddle's unstable one. Diffusion is that of a walk on the listed hops. A hop with no prefactor of its own takes that of r²SCAN's limiting one, and a form with no vibrations of its own takes the entropy of r²SCAN's lowest. The walk's count of parallel paths can be threefold off. The temperatures stand for a working chip, an accelerated test and the hottest step in making its wiring, at zero pressure. The current's force isn't calculated here. Lengths are in Å, volumes in Å³, charges in e and moments in μB. Bader charges are rough, and are left out where the program found their basins unstable.", "search": {"about": "The potential tried hops of near atoms into an empty site, and of two in a chain where one alone fell back. The defect had to stay within about 5 Å across, with at most three further misplaced atoms or empty sites. It sought no saddle over 7 eV. r²SCAN screened the likely hops by single points, and refined the lowest routes by climbing-image elastic bands.", "on the potential": {"forms": 5, "elastic bands": 21}, "in r²SCAN": {"single points": 11, "relaxations": 6, "elastic bands": 5}}, "formation energy of its lowest form, eV": {"r²SCAN": 6.07, "PBEsol": 5.97, "RPBE": 5.49, "spread": "0.58 eV, or 10% of their mean size"}, "binding energy of form 1 against its parts far apart (2 × Mo vacancy), in eV, positive if bound": {"r²SCAN": 0.16, "PBEsol": 0.06, "RPBE": 0.1}, "supercell": [[-9.4523, -9.4523, 0.0], [-9.4523, 0.0, -9.4523], [9.4523, 0.0, -9.4523]], "perfect crystal, in r²SCAN": {"Mo": {"mean Bader volume": 15.6}}, "forms, with energies over each method's lowest": [{"form": 1, "energy, eV": {"r²SCAN": 0.0, "PBEsol": 0.0, "RPBE": 0.0}, "in r²SCAN": {"parts": [{"part": "Mo vacancy", "neighbours": {"Mo": "6 at 2.70, 1 at 2.71, 6 at 3.12"}, "neighbours in the perfect cell": {"Mo": "8 at 2.73, 6 at 3.15"}}, {"part": "Mo vacancy", "neighbours": {"Mo": "6 at 2.70, 1 at 2.71, 6 at 3.12"}, "neighbours in the perfect cell": {"Mo": "8 at 2.73, 6 at 3.15"}}], "the parts' distances from each other": [2.73], "structure": {"elements, in order": "Mo106", "positions": [[-11.0221, -7.874, -14.1866], [-7.8673, -7.8671, -14.2109], [-4.7478, -4.7479, -17.3187], [-4.7481, -7.8665, -14.2001], [-14.1862, -7.8744, -11.0224], [-11.0287, -7.8719, -11.0287], [-9.4445, -6.3038, -12.6085], [-7.8664, -4.7477, -14.2004], [-7.8775, -7.877, -11.0364], [-6.2978, -6.2975, -12.6373], [-4.7353, -4.7355, -14.1876], [-3.1529, -3.153, -15.7565], [-1.5731, -1.5731, -17.3262], [-4.7256, -7.8769, -11.0295], [-3.1529, -6.3046, -12.6051], [-1.5756, -4.7206, -14.1726], [-1.5731, -7.8743, -11.0252], [-14.2108, -7.8674, -7.8673], [-12.6085, -6.3041, -9.4444], [-11.034, -4.7219, -11.0339], [-11.0364, -7.8773, -7.8771], [-9.4565, -6.3031, -9.4564], [-7.877, -4.7253, -11.0296], [-6.3042, -3.1531, -12.6054], [-4.7205, -1.5755, -14.1729], [-7.8792, -7.879, -7.879], [-6.301, -6.3009, -9.4603], [-4.7205, -4.7206, -11.0278], [-3.1646, -3.1647, -12.6169], [-1.5664, -1.5662, -14.1904], [0.022, 0.022, -15.7641], [-4.718, -7.8775, -7.8776], [-3.1486, -6.3017, -9.453], [-1.5663, -4.7382, -11.0186], [-0.0042, -3.1446, -12.5969], [1.5778, -1.5699, -14.1862], [-1.5408, -7.8807, -7.8807], [0.0221, -6.3122, -9.4305], [1.5781, -4.7341, -11.0222], [-12.6374, -6.2979, -6.2976], [-11.0298, -4.7255, -7.8767], [-9.4581, -3.1507, -9.4577], [-7.8741, -1.5733, -11.0252], [-11.0297, -7.8771, -4.7252], [-9.4606, -6.3011, -6.3007], [-7.8777, -4.7181, -7.8773], [-6.3015, -3.149, -9.453], [-4.738, -1.5665, -11.0188], [-3.1445, -0.004, -12.5971], [-7.8777, -7.8777, -4.7179], [-6.2995, -6.2995, -6.2993], [-4.7221, -4.7222, -7.8753], [-3.1445, -3.1447, -9.4565], [-1.5824, -1.5822, -11.0348], [0.0112, 0.0114, -12.6177], [-4.7221, -7.8753, -4.7222], [-3.1419, -6.3012, -6.3014], [-1.5697, -4.734, -7.8745], [0.0113, -3.1652, -9.4413], [1.5801, -1.5761, -11.0286], [3.148, 0.008, -12.6085], [0.0326, -6.3108, -6.3115], [1.5853, -4.7582, -7.8675], [3.1483, -3.1561, -9.4446], [4.7301, -1.5814, -11.0338], [-9.4531, -3.1489, -6.3013], [-7.8806, -1.5414, -7.8806], [-6.3118, 0.0217, -9.4302], [-9.4531, -6.3019, -3.1486], [-7.8754, -4.7222, -4.7219], [-6.3012, -3.1422, -6.301], [-4.7339, -1.5702, -7.8742], [-3.1653, 0.0111, -9.4412], [-7.8805, -7.8811, -1.5409], [-6.3012, -6.3013, -3.1421], [-4.7165, -4.7165, -4.7165], [-3.1499, -3.15, -6.3065], [-1.5763, -1.5762, -7.8722], [-0.0099, -0.0096, -9.4621], [-3.1499, -6.3063, -3.1502], [-1.5608, -4.7371, -4.7376], [0.008, -3.156, -6.3043], [1.5751, -1.5839, -7.8774], [3.149, -0.004, -9.4564], [3.1548, -3.185, -6.2977], [4.7269, -1.5772, -7.8768], [6.3017, -0.0058, -9.4578], [-6.3112, 0.0323, -6.311], [-6.3065, -3.1499, -3.1499], [-4.7376, -1.561, -4.7372], [-3.1562, 0.0079, -6.304], [-6.3108, -6.3114, 0.0321], [-4.7373, -4.7373, -1.561], [-3.144, -3.1437, -3.1438], [-1.5818, -1.5814, -4.722], [-0.0041, -0.0041, -6.3031], [0.0118, -3.1597, -3.1598], [1.5753, -1.5772, -4.7254], [3.1514, -0.008, -6.3008], [6.3037, -0.0006, -6.3016], [-3.1599, 0.0119, -3.1596], [-3.1599, -3.1597, 0.0121], [-1.5616, -1.5616, -1.5614], [-0.0057, -0.0058, -3.1504], [3.1508, -0.0008, -3.1488], [0.0094, 0.0089, 0.0094]]}}}, {"form": 2, "energy, eV": {"r²SCAN": 0.09, "PBEsol": 0.01, "RPBE": 0.03}, "in r²SCAN": {"parts": ["Mo vacancy", "Mo vacancy"], "the parts' distances from each other": [5.22], "its vibrations' entropy over form 1's, with thermal expansion, in k": 0.1, "its share of these defects at 300 °C": 0.33}}, {"form": 3, "energy, eV": {"r²SCAN": 0.13, "PBEsol": 0.08, "RPBE": 0.09}, "in r²SCAN": {"parts": ["Mo vacancy", "Mo vacancy"], "the parts' distances from each other": [4.46], "its vibrations' entropy over form 1's, with thermal expansion, in k": 0.2, "its share of these defects at 300 °C": 0.07}}, {"form": 4, "energy, eV": {"r²SCAN": 0.22, "PBEsol": 0.17, "RPBE": 0.18}, "in r²SCAN": {"parts": ["Mo vacancy", "Mo vacancy"], "the parts' distances from each other": [5.46]}}, {"form": 5, "energy, eV": {"r²SCAN": 0.35, "PBEsol": 0.24, "RPBE": 0.26}, "in r²SCAN": {"parts": ["Mo vacancy", "Mo vacancy"], "the parts' distances from each other": [3.15]}}, {"form": 6, "energy, eV": {"r²SCAN": 1.23, "PBEsol": 1.15, "RPBE": 1.09}, "in r²SCAN": {"parts": ["Mo vacancy", "Mo vacancy"], "the parts' distances from each other": [5.46], "other atoms far off any site, with that distance": [["Mo", 1.31]]}}], "hops, with energies likewise": [{"hop": 1, "from form": 4, "to form": 6, "moves": ["Mo goes 1.31 Å along about ⟨11-1⟩, from Mo's site to off the sites"], "saddle, eV": {"r²SCAN": 1.27, "PBEsol": 1.18, "RPBE": 1.12}, "r²SCAN Vineyard prefactor from form 1, THz": 14.0}, {"hop": 2, "from form": 1, "to form": 6, "moves": ["Mo goes 1.4 Å along about ⟨111⟩, from Mo's site to off the sites"], "saddle, eV": {"r²SCAN": 1.29, "PBEsol": 1.22, "RPBE": 1.15}, "r²SCAN Vineyard prefactor from form 1, THz": 21.0}, {"hop": 3, "from form": 1, "to form": 5, "moves": ["Mo goes 2.67 Å along about ⟨-111⟩, from Mo's site to Mo's site"], "saddle, eV": {"r²SCAN": 1.35, "PBEsol": 1.23, "RPBE": 1.2}, "r²SCAN Vineyard prefactor from form 1, THz": 61.0}, {"hop": 4, "from form": 3, "to form": 1, "moves": ["Mo goes 2.68 Å along about ⟨11-1⟩, from Mo's site to Mo's site"], "saddle, eV": {"r²SCAN": 1.38, "PBEsol": 1.3, "RPBE": 1.23}, "r²SCAN Vineyard prefactor from form 1, THz": 13.0}], "directions": {"in any direction": {"the hops in one period of r²SCAN's route, each in some orientation and sense": [2, 1, 1, 2], "limiting hop": {"r²SCAN": 2, "PBEsol": 2, "RPBE": 2}, "migration barrier, eV": {"r²SCAN": 1.29, "PBEsol": 1.22, "RPBE": 1.15, "spread": "0.14 eV, or 12% of their mean size"}, "activation energy, with its formation, eV": {"r²SCAN": 7.36, "PBEsol": 7.19, "RPBE": 6.64, "spread": "0.72 eV, or 10% of their mean size"}, "r²SCAN migration volume": 0.3, "rates": {"r²SCAN unstable mode, i THz": 2.5, "r²SCAN Vineyard prefactor from form 1, in the fixed cell, THz": 21.0, "prefactor with thermal expansion, as used, THz": 23.0, "log10 of the passages over one such saddle each way, per second, over the number of defects in the lowest form": {"100 °C": {"r²SCAN": -4.1, "PBEsol": -3.1, "RPBE": -2.2, "spread": 1.9}, "300 °C": {"r²SCAN": 2.0, "PBEsol": 2.7, "RPBE": 3.2, "spread": 1.2}, "400 °C": {"r²SCAN": 3.7, "PBEsol": 4.2, "RPBE": 4.7, "spread": 1.0}}}, "log10 of the defect's own diffusion coefficient at 300 °C, in cm²/s": {"r²SCAN": -13.7, "PBEsol": -13.2, "RPBE": -12.7}, "limiting saddle, in r²SCAN": {"moving atoms": [{"element": "Mo", "off the straight line": 0.0, "neighbours": {"Mo": "3 at 2.64, 3 at 2.71, 3 at 3.18"}, "Bader charge": 0.12, "Bader volume": 17.9}], "structure": {"elements, in order": "Mo106", "positions": [[-11.0307, -7.8665, -14.1787], [-7.8704, -7.8704, -14.2059], [-4.7531, -4.7531, -17.3245], [-4.7532, -7.8722, -14.2055], [-14.1788, -7.8665, -11.0307], [-11.0287, -7.8655, -11.0286], [-9.4443, -6.2999, -12.6132], [-7.8722, -4.7531, -14.2054], [-7.8759, -7.8759, -11.0399], [-6.2957, -6.2957, -12.6411], [-4.7399, -4.7398, -14.1921], [-3.1508, -3.1508, -15.7575], [-1.5591, -1.5591, -17.3232], [-4.7211, -7.8759, -11.0338], [-3.1508, -6.3052, -12.6031], [-1.5798, -4.7247, -14.1771], [-1.5591, -7.8709, -11.0114], [-14.2059, -7.8704, -7.8704], [-12.6133, -6.2999, -9.4443], [-11.0282, -4.7181, -11.0281], [-11.0399, -7.8759, -7.8759], [-9.457, -6.2916, -9.4569], [-7.8759, -4.721, -11.0338], [-6.3052, -3.1508, -12.6031], [-4.7248, -1.5798, -14.1771], [-7.8859, -7.8859, -7.8859], [-6.303, -6.303, -9.4656], [-4.7248, -4.7248, -11.0321], [-3.1644, -3.1644, -12.6167], [-1.5776, -1.5776, -14.1726], [-0.0055, -0.0055, -15.7457], [-4.7406, -7.8803, -7.8803], [-3.1559, -6.2888, -9.4565], [-1.5776, -4.7202, -11.0299], [-0.0009, -3.1403, -12.5926], [1.5858, -1.5783, -14.1787], [-1.6342, -7.8511, -7.8511], [-0.0055, -6.2933, -9.4578], [1.5858, -4.7264, -11.0307], [-12.6412, -6.2957, -6.2957], [-11.0339, -4.721, -7.8759], [-9.4507, -3.1063, -9.4506], [-7.8709, -1.5591, -11.0115], [-11.0339, -7.8759, -4.721], [-9.4656, -6.303, -6.303], [-7.8803, -4.7406, -7.8803], [-6.2888, -3.1559, -9.4565], [-4.7203, -1.5776, -11.0299], [-3.1403, -0.0009, -12.5926], [-7.8803, -7.8803, -4.7406], [-6.3012, -6.3011, -6.3011], [-4.7258, -4.7258, -7.8806], [-3.1403, -3.1403, -9.4532], [-1.5756, -1.5756, -11.0279], [0.0146, 0.0146, -12.612], [-4.7258, -7.8806, -4.7257], [-3.1484, -6.3001, -6.3001], [-1.5784, -4.7264, -7.8665], [0.0146, -3.1597, -9.4377], [1.5869, -1.5763, -11.0286], [3.1524, 0.008, -12.6132], [0.036, -6.3336, -6.3336], [1.5819, -4.7536, -7.8703], [3.1524, -3.1609, -9.4443], [4.7342, -1.5758, -11.0281], [-9.4565, -3.1559, -6.2887], [-7.8511, -1.6341, -7.8511], [-6.2934, -0.0055, -9.4578], [-9.4565, -6.2888, -3.1558], [-7.8807, -4.7258, -4.7257], [-6.3001, -3.1484, -6.3001], [-4.7264, -1.5783, -7.8665], [-3.1598, 0.0146, -9.4377], [-7.8512, -7.8511, -1.6341], [-6.3001, -6.3001, -3.1484], [-4.7144, -4.7144, -4.7144], [-3.1499, -3.1499, -6.2908], [-1.5763, -1.5763, -7.8654], [-0.0054, -0.0053, -9.4577], [-3.1499, -6.2908, -3.1499], [-1.5612, -4.7286, -4.7286], [0.008, -3.1609, -6.2999], [1.5764, -1.5876, -7.8759], [3.1607, -0.0046, -9.4569], [3.1566, -3.1888, -6.2957], [4.7313, -1.5815, -7.8759], [6.346, 0.0017, -9.4506], [-6.3336, 0.036, -6.3336], [-6.2908, -3.1499, -3.1499], [-4.7286, -1.5612, -4.7286], [-3.1609, 0.008, -6.2999], [-6.3337, -6.3336, 0.0361], [-4.7286, -4.7286, -1.5612], [-3.1275, -3.1275, -3.1275], [-1.5758, -1.5758, -4.7181], [-0.0046, -0.0046, -6.2916], [0.0147, -3.1528, -3.1528], [1.5764, -1.5815, -4.721], [3.1493, -0.0133, -6.303], [6.2965, -0.0042, -6.2887], [-3.1528, 0.0147, -3.1528], [-3.1528, -3.1528, 0.0147], [-1.5475, -1.5475, -1.5475], [0.0017, 0.0017, -3.1063], [3.1636, -0.0042, -3.1558], [0.5751, 0.5751, 0.5752]]}}}}, "for reference, copper's vacancy, calculated alike": {"migration barrier, eV": {"r²SCAN": 0.81, "PBEsol": 0.82, "RPBE": 0.69}, "activation energy, with its formation, eV": {"r²SCAN": 1.96, "PBEsol": 2.07, "RPBE": 1.68}}, "run_times": ["r²SCAN relaxation of the crystal, and its stresses in each functional, in our DFT code (1 atoms): 15 s on 16 vCPUs (AMD EPYC).", "r²SCAN relaxation in our DFT code, 4 runs (106 to 108 atoms): 10 to 13 s each on one H200.", "r²SCAN single point, with a search for lower electronic states, in our DFT code, 11 runs (106 to 108 atoms): 24 to 32 s each on one H200.", "PBEsol single point, with a search for lower electronic states, in our DFT code, 11 runs (106 to 108 atoms): 17 to 26 s each on one H200.", "RPBE single point, with a search for lower electronic states, in our DFT code, 11 runs (106 to 108 atoms): 15 to 24 s each on one H200.", "r²SCAN vibrations in our DFT code, 5 runs (106 to 108 atoms): 11 to 538 s each on one H200.", "search for forms and paths on a learned potential (106 atoms): 343 s on 16 vCPUs (AMD EPYC).", "r²SCAN single points on proposed structures in our DFT code, 2 runs (106 atoms): 16 to 20 s each on one H200.", "r²SCAN relaxation in our DFT code, 3 runs (106 atoms): 65 to 75 s each on 16 vCPUs (AMD EPYC).", "r²SCAN climbing-image elastic band in our DFT code, 5 runs (106 atoms): 28 to 34 s each on one H200."]}